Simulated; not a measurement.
{"material": "I4/m Nb₄N₅(001) on P6₃mc AlN(10-10)", "family": "metals on semiconductors and insulators", "design": {"substrate": "AlN", "film": "Nb4N5", "fit": 1}, "method": "One abrupt interface between two stoichiometric slabs in vacuum, at 0 K, with the film strained to the substrate. Indices are on the axes of each space group's standard setting. Each crystal was relaxed beforehand in r²SCAN+rVV10 in VASP. The learned potential PET-MAD ranked its faces and endings, and with D3 chose the arrangement, and but for magnetic metals and some other magnets set the film's thinning and inner displacements and each slab's far face, which DFT holds as they are. r²SCAN+rVV10 in our DFT code (PAW, 480 eV, dipole correction) relaxed up to 6 Å on each side of the interface, and the same atoms of each slab alone, for up to three pairs of endings. The values are those of the pair with the highest work of separation less the cost of its two cuts, which is the potential's less what the bare slabs gain in DFT. Band edges are those of the unstrained bulk crystals in HSE06, plus any spin–orbit shift from r²SCAN in VASP, lined up by the atoms' potentials in each slab's middle, and followed to the interface along any field there.", "check_against_measurements": {"summary": "The barriers were compared with published measurements on 249 pairs, whatever face was measured and with a pair's two barriers related by its measured gap, and were 0.45 eV off for electrons and 0.53 for holes (root mean square), with the largest misses on wide gaps. Their differences between two substrates under one metal beat predicting none, though for electrons only narrowly without the gaps of over 5 eV, but those between two metals on one substrate didn't: they were 0.44 eV off against 0.38, though 70% of those measured at 0.2 eV or more had the right sign. The works were compared with those of 62 pairs, mostly from liquid drops on ceramics or glass and then raised by 28% (the median by which the solid metals' calculated surface energies exceed their liquids' measured surface tensions), and were 0.76 J/m² too high on average, most of all on nitrides, SiC and diamond, and their differences were worse than predicting none (1.04 against 0.54 J/m²). The dipole is unchecked. Where two metals' barriers were calculated to differ by 0.65 eV or more, the measured difference was typically a third of that, so a ranking of metals is the calculation's, and may not hold in real contacts. The 25 electron barriers that were calculated at 0.6 eV or less, with 1.5 eV or more for holes, were 0.5 eV too low on average. About a fifth of the library was added after this comparison: most of its magnets, ordered alloys and semimetals, every crystal of over 24 atoms, and those with Pr, Nd or a noble gas. Eleven electron barriers with those metals, seven of them Cr's, were then 0.77 eV off, or 0.43 without Cr on BN, which was 2.2 eV too low. Three more were stopped unfinished.", "properties": {"electron barrier": {"bar": "missed, with an error in a change of substrate of 0.63 eV, against a bar of 0.40 and 1.31 for predicting no change", "least_change_taken_as_resolved": "0.65 eV"}, "hole barrier": {"bar": "missed, with an error in a change of substrate of 0.80 eV, against a bar of 0.40 and 1.71 for predicting no change", "least_change_taken_as_resolved": "0.8 eV"}}, "failed": {"a barrier's change between two metals on one substrate": "an error of 0.44 eV, against a bar of 0.40 and 0.38 for predicting no change", "work of separation": "an error in a change of 1.04 J/m², against a bar of 0.45 and 0.54 for predicting no change"}}, "known_limit": "Against measurements of liquid metals on crystals with a gap, this method's works of separation did worse than predicting no change. They are those of ideal, clean faces, and can be many times the measured ones, above all on diamond, SiC and nitrides.", "warnings": ["Nothing tests how far the two crystals would react in time, or whether this interface could be grown. Other faces, endings or oxygen contents can give very different values."], "substrate": {"formula": "AlN", "space_group": "P6_3mc", "lattice_lengths_A": [3.102, 3.102, 4.972], "face": "(10-10)", "cells_in_the_ending": 1, "outer_planes_before_relaxing": "AlN, AlN at 0.9 Å, AlN at 2.7 Å", "on_the_relaxed_bare_face": "each element's outermost atom lies at a depth of 0.0 Å for N and 0.2 Å for Al", "hse06_gap_eV": 5.64, "r2scan_rvv10_gap_without_spin_orbit_coupling_eV": 4.88, "spin_orbit_coupling_included": false, "bare_ionisation_energy_eV": 6.85, "bare_electron_affinity_eV": 1.21}, "film": {"formula": "Nb4N5", "space_group": "I4/m", "lattice_lengths_A": [6.866, 6.866, 4.275], "face": "(001)", "cells_in_the_ending": 1, "outer_planes_before_relaxing": "Nb₄N₅, Nb₄N₅ at 2.1 Å", "on_the_relaxed_bare_face": "each element's outermost atom lies at a depth of 0.0 Å for N and 0.4 Å for Nb", "note": "The lattice lengths are the unstrained crystal's, and the bare levels the strained film's.", "bare_work_function_eV": 3.09}, "fit": "2 cells of Nb₄N₅(001) on 6 of AlN(10-10), with [1-10] along [1-210], in 92.5 Å² and 276 atoms; the film is strained by +2.4% and −4.2% in the plane and +0.7% along its normal", "values": {"electron_barrier_eV": 2.58, "hole_barrier_eV": 3.06, "work_of_separation_J_per_m2": 1.89, "shortest_distance_across_A": 1.9, "interface_dipole_eV": -0.7}, "standard_errors": {}, "definitions": {"electron_barrier_eV": "The substrate's conduction edge less the Fermi level.", "hole_barrier_eV": "The Fermi level less the substrate's valence edge.", "work_of_separation_J_per_m2": "The energy to part the interface into two relaxed slabs, with the film still strained.", "shortest_distance_across_A": "The shortest distance between an atom of the substrate and one of the film.", "interface_dipole_eV": "How far joining raises the film's levels against the substrate's, from where a common vacuum level puts them."}, "search": ["the learned potential PET-MAD, with D3's dispersion, relaxed 32 placings, and has a work of separation of 1.88 J/m² for this one", "AlN ends, before relaxing and in one cell of its face, in AlN, AlN at 0.9 Å, AlN at 2.7 Å", "Nb₄N₅ ends, before relaxing and in one cell of its face, in Nb₄N₅, Nb₄N₅ at 2.1 Å"], "other_endings": [], "bonding": "shortest distance across 1.90 Å (N–Al, the film's atom first); contacts within 1.17 times their covalent radii and 0.7 Å of both atoms' shortest: N–Al 4.3 per nm² at 1.90–2.11 Å, Nb–N 6.5 per nm² at 2.22–2.67 Å, Nb–Al 1.1 per nm² at 2.72 Å", "structure": {"cell_A": [[9.305, 0.0, 0.0], [0.0, 9.944, 0.0], [0.0, 0.0, 43.2]], "symbols": "Al N Al N Al N Al N Al N Al N Al N Al N Al N Al N Al N Al N Al N Al N Al N Al N Al N Al N Al N Al N Al N Al N Al N Al N Al N Al N Al N Al N Al N Al N Al N Al N Al N Al N Al N Al N Al N Al N Al N Al N Al N Al N Al N Al N Al N Al N Al N Al N Al N Al N Al N Al N Al N Al N Al N Al N Al N Al N Al N Al N Al N Al N Al N Al N Al N Al N Al N Al N Al N Al N Al N Al N Al N Al N Al N Al N Al N Al N Al N Al N Al N Al N Al N Al N Nb Nb Nb Nb N N N N N Nb Nb Nb Nb N N N N N Nb Nb Nb Nb N N N N N Nb Nb Nb Nb N N N N N Nb Nb Nb Nb N N N N N Nb Nb Nb Nb N N N N N Nb Nb Nb Nb N N N N N Nb Nb Nb Nb N N N N N Nb Nb Nb Nb N N N N N Nb Nb Nb Nb N N N N N Nb Nb Nb Nb N N N N N Nb Nb Nb Nb N N N N N", "substrate_atoms": 168, "positions_from_the_learned_potential_A": [[3.1, 4.84, 6.75], [3.1, 3.09, 6.56], [1.55, 2.5, 7.32], [1.55, 0.6, 7.39], [1.55, 4.95, 9.23], [1.55, 3.06, 9.2], [9.3, 2.49, 10.08], [9.3, 0.59, 10.08], [3.1, 4.96, 11.88], [3.1, 3.07, 11.88], [1.55, 2.48, 12.77], [1.55, 0.58, 12.77], [1.55, 4.96, 14.56], [1.55, 3.07, 14.56], [0.0, 2.48, 15.46], [0.0, 0.58, 15.46], [3.1, 4.96, 17.25], [3.1, 3.07, 17.25], [1.55, 2.48, 18.15], [1.55, 0.58, 18.15], [1.58, 4.97, 19.92], [1.54, 3.07, 19.94], [9.28, 2.5, 20.82], [9.27, 0.61, 20.81], [3.13, 4.93, 22.56], [3.0, 3.07, 22.57], [1.49, 2.34, 23.36], [1.44, 0.52, 23.51], [3.1, 9.81, 6.75], [3.1, 8.06, 6.56], [1.55, 7.48, 7.32], [1.55, 5.58, 7.39], [1.55, 9.92, 9.23], [1.55, 8.04, 9.2], [9.3, 7.46, 10.08], [9.3, 5.56, 10.08], [3.1, 9.94, 11.88], [3.1, 8.04, 11.88], [1.55, 7.45, 12.77], [1.55, 5.55, 12.77], [1.55, 9.94, 14.56], [1.55, 8.04, 14.56], [0.0, 7.45, 15.46], [0.0, 5.55, 15.46], [3.1, 9.94, 17.25], [3.1, 8.04, 17.25], [1.55, 7.45, 18.15], [1.55, 5.55, 18.15], [1.53, 9.93, 19.93], [1.56, 8.03, 19.96], [0.01, 7.42, 20.83], [0.05, 5.52, 20.84], [3.08, 0.03, 22.69], [3.2, 8.04, 22.75], [1.58, 7.44, 23.48], [1.69, 5.58, 23.5], [6.2, 4.84, 6.75], [6.2, 3.09, 6.56], [4.65, 2.5, 7.32], [4.65, 0.6, 7.39], [4.65, 4.95, 9.23], [4.65, 3.06, 9.2], [3.1, 2.49, 10.08], [3.1, 0.59, 10.08], [6.2, 4.96, 11.88], [6.2, 3.07, 11.88], [4.65, 2.48, 12.77], [4.65, 0.58, 12.77], [4.65, 4.96, 14.56], [4.65, 3.07, 14.56], [3.1, 2.48, 15.46], [3.1, 0.58, 15.46], [6.2, 4.96, 17.25], [6.2, 3.07, 17.25], [4.65, 2.48, 18.15], [4.65, 0.58, 18.15], [4.68, 4.98, 19.93], [4.63, 3.07, 19.93], [3.08, 2.44, 20.78], [3.08, 0.55, 20.86], [6.41, 5.0, 22.57], [6.25, 3.13, 22.44], [4.68, 2.69, 23.27], [4.57, 0.86, 23.5], [6.2, 9.81, 6.75], [6.2, 8.06, 6.56], [4.65, 7.48, 7.32], [4.65, 5.58, 7.39], [4.65, 9.92, 9.23], [4.65, 8.04, 9.2], [3.1, 7.46, 10.08], [3.1, 5.56, 10.08], [6.2, 9.94, 11.88], [6.2, 8.04, 11.88], [4.65, 7.45, 12.77], [4.65, 5.55, 12.77], [4.65, 9.94, 14.56], [4.65, 8.04, 14.56], [3.1, 7.45, 15.46], [3.1, 5.55, 15.46], [6.2, 9.94, 17.25], [6.2, 8.04, 17.25], [4.65, 7.45, 18.15], [4.65, 5.55, 18.15], [4.63, 9.92, 19.93], [4.66, 8.04, 19.95], [3.12, 7.47, 20.85], [3.14, 5.57, 20.82], [6.04, 0.0, 22.66], [6.13, 8.03, 22.73], [4.69, 7.16, 23.56], [4.78, 5.27, 23.44], [9.3, 4.84, 6.75], [9.3, 3.09, 6.56], [7.75, 2.5, 7.32], [7.75, 0.6, 7.39], [7.75, 4.95, 9.23], [7.75, 3.06, 9.2], [6.2, 2.49, 10.08], [6.2, 0.59, 10.08], [9.3, 4.96, 11.88], [9.3, 3.07, 11.88], [7.75, 2.48, 12.77], [7.75, 0.58, 12.77], [7.75, 4.96, 14.56], [7.75, 3.07, 14.56], [6.2, 2.48, 15.46], [6.2, 0.58, 15.46], [9.3, 4.96, 17.25], [9.3, 3.07, 17.25], [7.75, 2.48, 18.15], [7.75, 0.58, 18.15], [7.79, 4.98, 19.92], [7.76, 3.08, 19.91], [6.2, 2.45, 20.73], [6.17, 0.55, 20.84], [0.08, 4.99, 22.67], [9.23, 3.06, 22.72], [7.57, 2.35, 23.42], [7.65, 0.5, 23.47], [9.3, 9.81, 6.75], [9.3, 8.06, 6.56], [7.75, 7.48, 7.32], [7.75, 5.58, 7.39], [7.75, 9.92, 9.23], [7.75, 8.04, 9.2], [6.2, 7.46, 10.08], [6.2, 5.56, 10.08], [9.3, 9.94, 11.88], [9.3, 8.04, 11.88], [7.75, 7.45, 12.77], [7.75, 5.55, 12.77], [7.75, 9.94, 14.56], [7.75, 8.04, 14.56], [6.2, 7.45, 15.46], [6.2, 5.55, 15.46], [9.3, 9.94, 17.25], [9.3, 8.04, 17.25], [7.75, 7.45, 18.15], [7.75, 5.55, 18.15], [7.73, 9.93, 19.93], [7.76, 8.04, 19.96], [6.2, 7.47, 20.85], [6.24, 5.59, 20.81], [9.24, 9.93, 22.57], [0.04, 8.07, 22.61], [7.77, 7.59, 23.5], [7.9, 5.74, 23.44], [3.54, 3.41, 36.28], [9.03, 1.65, 36.28], [0.75, 4.61, 36.27], [2.52, 0.44, 36.28], [1.64, 2.53, 36.64], [0.62, 9.57, 36.45], [2.64, 5.44, 36.45], [4.4, 1.48, 36.47], [8.17, 3.58, 36.47], [8.1, 3.46, 34.28], [4.47, 1.6, 34.27], [0.77, 9.39, 34.28], [2.5, 5.62, 34.28], [1.63, 7.5, 34.24], [0.69, 4.5, 34.3], [2.58, 0.56, 34.3], [9.14, 1.53, 34.31], [3.43, 3.53, 34.31], [3.48, 3.43, 32.14], [9.1, 1.63, 32.14], [0.81, 4.45, 32.14], [2.46, 0.62, 32.14], [1.63, 2.53, 32.13], [0.64, 9.51, 32.12], [2.62, 5.5, 32.12], [4.44, 1.48, 32.12], [8.13, 3.59, 32.12], [8.14, 3.42, 30.03], [4.45, 1.64, 29.98], [0.8, 9.42, 29.96], [2.47, 5.59, 29.96], [1.63, 7.51, 30.0], [0.65, 4.53, 30.04], [2.62, 0.54, 30.05], [9.12, 1.48, 30.05], [3.48, 3.59, 29.99], [3.5, 3.49, 27.76], [9.1, 1.54, 27.91], [0.81, 4.44, 27.89], [2.49, 0.7, 27.91], [1.64, 2.55, 27.89], [0.7, 9.46, 27.81], [2.55, 5.56, 27.8], [4.5, 1.56, 27.84], [8.1, 3.52, 27.92], [8.15, 3.42, 25.98], [4.41, 1.46, 25.76], [0.81, 9.68, 25.71], [2.34, 5.47, 25.65], [1.59, 7.6, 25.39], [0.56, 4.44, 25.77], [2.67, 0.58, 25.81], [9.07, 1.54, 25.76], [3.59, 3.53, 25.57], [8.19, 8.38, 36.28], [4.38, 6.62, 36.28], [5.4, 9.58, 36.27], [7.17, 5.42, 36.28], [6.29, 7.5, 36.64], [5.28, 4.6, 36.45], [7.29, 0.47, 36.45], [9.05, 6.45, 36.47], [3.52, 8.55, 36.47], [3.44, 8.43, 34.28], [9.13, 6.58, 34.27], [5.43, 4.42, 34.28], [7.15, 0.65, 34.28], [6.29, 2.53, 34.24], [5.34, 9.47, 34.3], [7.23, 5.54, 34.3], [4.49, 6.51, 34.31], [8.09, 8.5, 34.31], [8.13, 8.41, 32.14], [4.44, 6.6, 32.14], [5.46, 9.42, 32.14], [7.12, 5.59, 32.14], [6.29, 7.5, 32.13], [5.29, 4.54, 32.12], [7.27, 0.53, 32.12], [9.1, 6.45, 32.12], [3.48, 8.56, 32.12], [3.48, 8.41, 30.01], [9.1, 6.6, 29.98], [5.44, 4.43, 30.0], [7.13, 0.62, 29.99], [6.29, 2.53, 30.02], [5.31, 9.51, 30.04], [7.28, 5.48, 30.04], [4.44, 6.45, 30.0], [8.15, 8.56, 29.97], [8.15, 8.44, 27.72], [4.38, 6.56, 27.81], [5.48, 9.44, 27.89], [7.04, 5.68, 27.94], [6.26, 7.53, 27.89], [5.29, 4.56, 27.84], [7.27, 0.53, 27.82], [9.09, 6.48, 27.84], [3.45, 8.56, 27.88], [3.5, 8.54, 25.93], [8.91, 6.41, 25.82], [5.2, 4.88, 25.63], [7.28, 0.33, 25.61], [6.44, 2.52, 25.17], [5.34, 9.5, 25.78], [7.17, 5.34, 25.91], [4.39, 6.7, 25.58], [8.12, 8.35, 25.44]], "relaxed_positions_A": [[3.1, 4.84, 6.75], [3.1, 3.09, 6.56], [1.55, 2.5, 7.32], [1.55, 0.6, 7.39], [1.55, 4.95, 9.23], [1.55, 3.06, 9.2], [9.3, 2.49, 10.08], [9.3, 0.59, 10.08], [3.1, 4.96, 11.88], [3.1, 3.07, 11.88], [1.55, 2.48, 12.77], [1.55, 0.58, 12.77], [1.55, 4.96, 14.56], [1.55, 3.07, 14.56], [0.0, 2.48, 15.46], [0.0, 0.58, 15.46], [3.1, 4.96, 17.25], [3.1, 3.07, 17.25], [1.55, 2.48, 18.15], [1.55, 0.58, 18.15], [1.57, 4.97, 19.93], [1.53, 3.07, 19.94], [9.27, 2.5, 20.85], [9.27, 0.61, 20.82], [3.13, 4.94, 22.57], [2.97, 3.08, 22.59], [1.47, 2.36, 23.46], [1.45, 0.52, 23.51], [3.1, 9.81, 6.75], [3.1, 8.06, 6.56], [1.55, 7.48, 7.32], [1.55, 5.58, 7.39], [1.55, 9.92, 9.23], [1.55, 8.04, 9.2], [9.3, 7.46, 10.08], [9.3, 5.56, 10.08], [3.1, 9.94, 11.88], [3.1, 8.04, 11.88], [1.55, 7.45, 12.77], [1.55, 5.55, 12.77], [1.55, 9.94, 14.56], [1.55, 8.04, 14.56], [0.0, 7.45, 15.46], [0.0, 5.55, 15.46], [3.1, 9.94, 17.25], [3.1, 8.04, 17.25], [1.55, 7.45, 18.15], [1.55, 5.55, 18.15], [1.53, 9.94, 19.95], [1.56, 8.04, 19.96], [0.01, 7.42, 20.84], [0.04, 5.52, 20.84], [3.08, 0.05, 22.71], [3.2, 8.06, 22.73], [1.59, 7.45, 23.47], [1.68, 5.59, 23.49], [6.2, 4.84, 6.75], [6.2, 3.09, 6.56], [4.65, 2.5, 7.32], [4.65, 0.6, 7.39], [4.65, 4.95, 9.23], [4.65, 3.06, 9.2], [3.1, 2.49, 10.08], [3.1, 0.59, 10.08], [6.2, 4.96, 11.88], [6.2, 3.07, 11.88], [4.65, 2.48, 12.77], [4.65, 0.58, 12.77], [4.65, 4.96, 14.56], [4.65, 3.07, 14.56], [3.1, 2.48, 15.46], [3.1, 0.58, 15.46], [6.2, 4.96, 17.25], [6.2, 3.07, 17.25], [4.65, 2.48, 18.15], [4.65, 0.58, 18.15], [4.68, 4.98, 19.94], [4.62, 3.07, 19.93], [3.07, 2.45, 20.81], [3.08, 0.56, 20.85], [6.4, 5.0, 22.58], [6.21, 3.13, 22.47], [4.63, 2.73, 23.37], [4.57, 0.86, 23.51], [6.2, 9.81, 6.75], [6.2, 8.06, 6.56], [4.65, 7.48, 7.32], [4.65, 5.58, 7.39], [4.65, 9.92, 9.23], [4.65, 8.04, 9.2], [3.1, 7.46, 10.08], [3.1, 5.56, 10.08], [6.2, 9.94, 11.88], [6.2, 8.04, 11.88], [4.65, 7.45, 12.77], [4.65, 5.55, 12.77], [4.65, 9.94, 14.56], [4.65, 8.04, 14.56], [3.1, 7.45, 15.46], [3.1, 5.55, 15.46], [6.2, 9.94, 17.25], [6.2, 8.04, 17.25], [4.65, 7.45, 18.15], [4.65, 5.55, 18.15], [4.63, 9.93, 19.94], [4.66, 8.04, 19.95], [3.13, 7.47, 20.86], [3.13, 5.58, 20.81], [6.04, 0.0, 22.67], [6.14, 8.04, 22.72], [4.69, 7.18, 23.56], [4.78, 5.32, 23.4], [9.3, 4.84, 6.75], [9.3, 3.09, 6.56], [7.75, 2.5, 7.32], [7.75, 0.6, 7.39], [7.75, 4.95, 9.23], [7.75, 3.06, 9.2], [6.2, 2.49, 10.08], [6.2, 0.59, 10.08], [9.3, 4.96, 11.88], [9.3, 3.07, 11.88], [7.75, 2.48, 12.77], [7.75, 0.58, 12.77], [7.75, 4.96, 14.56], [7.75, 3.07, 14.56], [6.2, 2.48, 15.46], [6.2, 0.58, 15.46], [9.3, 4.96, 17.25], [9.3, 3.07, 17.25], [7.75, 2.48, 18.15], [7.75, 0.58, 18.15], [7.78, 4.97, 19.93], [7.75, 3.07, 19.92], [6.18, 2.46, 20.76], [6.16, 0.56, 20.84], [0.07, 4.99, 22.69], [9.21, 3.06, 22.75], [7.54, 2.32, 23.43], [7.64, 0.48, 23.46], [9.3, 9.81, 6.75], [9.3, 8.06, 6.56], [7.75, 7.48, 7.32], [7.75, 5.58, 7.39], [7.75, 9.92, 9.23], [7.75, 8.04, 9.2], [6.2, 7.46, 10.08], [6.2, 5.56, 10.08], [9.3, 9.94, 11.88], [9.3, 8.04, 11.88], [7.75, 7.45, 12.77], [7.75, 5.55, 12.77], [7.75, 9.94, 14.56], [7.75, 8.04, 14.56], [6.2, 7.45, 15.46], [6.2, 5.55, 15.46], [9.3, 9.94, 17.25], [9.3, 8.04, 17.25], [7.75, 7.45, 18.15], [7.75, 5.55, 18.15], [7.73, 9.94, 19.94], [7.76, 8.04, 19.95], [6.21, 7.47, 20.86], [6.24, 5.59, 20.8], [9.24, 9.93, 22.6], [0.04, 8.08, 22.6], [7.79, 7.61, 23.54], [7.9, 5.76, 23.44], [3.57, 3.36, 36.29], [9.06, 1.6, 36.29], [0.78, 4.56, 36.29], [2.55, 0.4, 36.29], [1.67, 2.48, 36.66], [0.65, 9.52, 36.47], [2.67, 5.39, 36.47], [4.43, 1.43, 36.49], [8.2, 3.53, 36.49], [8.13, 3.41, 34.29], [4.5, 1.56, 34.29], [0.8, 9.34, 34.3], [2.53, 5.57, 34.29], [1.66, 7.46, 34.26], [0.72, 4.45, 34.31], [2.61, 0.52, 34.32], [9.17, 1.49, 34.33], [3.46, 3.48, 34.33], [3.51, 3.39, 32.16], [9.13, 1.58, 32.15], [0.84, 4.4, 32.16], [2.49, 0.57, 32.16], [1.66, 2.48, 32.15], [0.67, 9.47, 32.14], [2.65, 5.45, 32.14], [4.47, 1.43, 32.14], [8.16, 3.54, 32.14], [8.15, 3.37, 30.01], [4.48, 1.6, 29.97], [0.83, 9.34, 29.93], [2.51, 5.55, 29.92], [1.66, 7.44, 29.98], [0.68, 4.5, 30.05], [2.65, 0.49, 30.06], [9.14, 1.42, 30.06], [3.5, 3.55, 30.0], [3.59, 3.4, 27.76], [9.16, 1.56, 27.92], [0.86, 4.36, 27.89], [2.5, 0.65, 27.93], [1.71, 2.52, 27.89], [0.7, 9.44, 27.82], [2.62, 5.49, 27.8], [4.54, 1.46, 27.84], [8.13, 3.51, 27.93], [8.18, 3.41, 25.98], [4.51, 1.39, 25.74], [0.89, 9.7, 25.72], [2.31, 5.47, 25.65], [1.61, 7.62, 25.36], [0.62, 4.33, 25.75], [2.71, 0.6, 25.82], [9.12, 1.48, 25.77], [3.74, 3.45, 25.48], [8.22, 8.34, 36.29], [4.41, 6.57, 36.29], [5.43, 9.53, 36.29], [7.2, 5.37, 36.29], [6.32, 7.46, 36.66], [5.31, 4.55, 36.47], [7.32, 0.42, 36.47], [9.08, 6.4, 36.49], [3.55, 8.5, 36.49], [3.47, 8.38, 34.29], [9.16, 6.53, 34.29], [5.46, 4.37, 34.3], [7.18, 0.6, 34.29], [6.32, 2.48, 34.26], [5.37, 9.42, 34.31], [7.26, 5.49, 34.32], [4.52, 6.46, 34.33], [8.12, 8.45, 34.33], [8.16, 8.36, 32.16], [4.47, 6.55, 32.15], [5.49, 9.37, 32.16], [7.15, 5.54, 32.16], [6.32, 7.46, 32.15], [5.32, 4.49, 32.14], [7.3, 0.48, 32.14], [9.13, 6.4, 32.14], [3.51, 8.51, 32.14], [3.5, 8.36, 30.0], [9.11, 6.56, 29.93], [5.46, 4.38, 29.97], [7.16, 0.57, 29.95], [6.32, 2.48, 29.99], [5.34, 9.46, 30.06], [7.3, 5.44, 30.07], [4.47, 6.4, 30.01], [8.16, 8.51, 30.01], [8.19, 8.33, 27.77], [4.45, 6.55, 27.8], [5.51, 9.37, 27.91], [7.07, 5.61, 27.94], [6.31, 7.49, 27.87], [5.31, 4.51, 27.83], [7.33, 0.45, 27.8], [9.16, 6.39, 27.82], [3.47, 8.52, 27.87], [3.54, 8.56, 25.92], [9.01, 6.33, 25.8], [5.22, 4.9, 25.62], [7.24, 0.29, 25.64], [6.54, 2.42, 25.16], [5.41, 9.37, 25.74], [7.19, 5.28, 25.89], [4.36, 6.69, 25.55], [8.18, 8.37, 25.46]], "largest_force_eV_per_A": 0.065}, "run_times": ["structure search with the learned potential PET-MAD and D3 (276 atoms): 756 s on 16 vCPUs (AMD EPYC).", "r²SCAN+rVV10 potentials and edges of a bulk crystal in our DFT code (4 atoms): 4 s on 16 vCPUs (AMD EPYC).", "HSE06 band edges of a bulk crystal in our DFT code (4 atoms): 8 s on 16 vCPUs (Intel Xeon).", "r²SCAN+rVV10 relaxation of a slab in our DFT code, 3 runs (108 to 276 atoms): 63 to 1,507 s each on 16 vCPUs (AMD EPYC, Intel Xeon).", "r²SCAN+rVV10 single point of a slab in our DFT code (276 atoms): 274 s on 60 vCPUs (Intel Xeon).", "r²SCAN+rVV10 single point of a slab in our DFT code, 2 runs (108 to 168 atoms): 92 to 230 s each on 16 vCPUs (AMD EPYC, Intel Xeon)."]}